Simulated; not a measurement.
{"material": "Cmcm TaB(001) on Cmce BaB₂Se₆(001)", "family": "metals on semiconductors and insulators", "design": {"substrate": "BaB2Se6", "film": "TaB", "fit": 1}, "method": "One abrupt interface between two stoichiometric slabs in vacuum, at 0 K, with the film strained to the substrate. Indices are on the axes of each space group's standard setting. Each crystal was relaxed beforehand in r²SCAN+rVV10 in VASP. The learned potential PET-MAD ranked its faces and endings, and with D3 chose the arrangement, and but for magnetic metals and some other magnets set the film's thinning and inner displacements and each slab's far face, which DFT holds as they are. r²SCAN+rVV10 in our DFT code (PAW, 480 eV, dipole correction) relaxed up to 6 Å on each side of the interface, and the same atoms of each slab alone, for up to three pairs of endings. The values are those of the pair with the highest work of separation less the cost of its two cuts, which is the potential's less what the bare slabs gain in DFT. Band edges are those of the unstrained bulk crystals in HSE06, plus any spin–orbit shift from r²SCAN in VASP, lined up by the atoms' potentials in each slab's middle, and followed to the interface along any field there.", "check_against_measurements": {"summary": "The barriers were compared with published measurements on 249 pairs, whatever face was measured and with a pair's two barriers related by its measured gap, and were 0.45 eV off for electrons and 0.53 for holes (root mean square), with the largest misses on wide gaps. Their differences between two substrates under one metal beat predicting none, though for electrons only narrowly without the gaps of over 5 eV, but those between two metals on one substrate didn't: they were 0.44 eV off against 0.38, though 70% of those measured at 0.2 eV or more had the right sign. The works were compared with those of 62 pairs, mostly from liquid drops on ceramics or glass and then raised by 28% (the median by which the solid metals' calculated surface energies exceed their liquids' measured surface tensions), and were 0.76 J/m² too high on average, most of all on nitrides, SiC and diamond, and their differences were worse than predicting none (1.04 against 0.54 J/m²). The dipole is unchecked. Where two metals' barriers were calculated to differ by 0.65 eV or more, the measured difference was typically a third of that, so a ranking of metals is the calculation's, and may not hold in real contacts. The 25 electron barriers that were calculated at 0.6 eV or less, with 1.5 eV or more for holes, were 0.5 eV too low on average. About a fifth of the library was added after this comparison: most of its magnets, ordered alloys and semimetals, every crystal of over 24 atoms, and those with Pr, Nd or a noble gas. Eleven electron barriers with those metals, seven of them Cr's, were then 0.77 eV off, or 0.43 without Cr on BN, which was 2.2 eV too low. Three more were stopped unfinished.", "properties": {"electron barrier": {"bar": "missed, with an error in a change of substrate of 0.63 eV, against a bar of 0.40 and 1.31 for predicting no change", "least_change_taken_as_resolved": "0.65 eV"}, "hole barrier": {"bar": "missed, with an error in a change of substrate of 0.80 eV, against a bar of 0.40 and 1.71 for predicting no change", "least_change_taken_as_resolved": "0.8 eV"}}, "failed": {"a barrier's change between two metals on one substrate": "an error of 0.44 eV, against a bar of 0.40 and 0.38 for predicting no change", "work of separation": "an error in a change of 1.04 J/m², against a bar of 0.45 and 0.54 for predicting no change"}}, "known_limit": "Against measurements of liquid metals on crystals with a gap, this method's works of separation did worse than predicting no change. They are those of ideal, clean faces, and can be many times the measured ones, above all on diamond, SiC and nitrides.", "warnings": ["Nothing tests how far the two crystals would react in time, or whether this interface could be grown. Other faces, endings or oxygen contents can give very different values."], "caution": "Some of these results are doubtful; see the notes after them.", "substrate": {"formula": "BaB2Se6", "space_group": "Cmce", "lattice_lengths_A": [11.283, 7.697, 10.299], "face": "(001)", "cells_in_the_ending": 1, "outer_planes_before_relaxing": "Se, Se₂ at 0.5 Å, BaB₂ at 1.4 Å, Se₂ at 2.4 Å", "on_the_relaxed_bare_face": "each element's outermost atom lies at a depth of 0.0 Å for Se, 1.4 Å for B and 1.7 Å for Ba", "hse06_gap_eV": 2.59, "r2scan_rvv10_gap_without_spin_orbit_coupling_eV": 1.95, "spin_orbit_coupling_included": true, "bare_ionisation_energy_eV": 6.03, "bare_electron_affinity_eV": 3.44}, "film": {"formula": "TaB", "space_group": "Cmcm", "lattice_lengths_A": [3.273, 8.664, 3.15], "face": "(001)", "cells_in_the_ending": 1, "outer_planes_before_relaxing": "TaB, TaB at 1.6 Å", "on_the_relaxed_bare_face": "each element's outermost atom lies at a depth of 0.0 Å for Ta and 0.0 Å for B", "note": "The lattice lengths are the unstrained crystal's, and the bare levels the strained film's.", "bare_work_function_eV": 3.72}, "fit": "6 cells of TaB(001) on 2 of BaB₂Se₆(001), with [3-10] along [1-10], in 86.8 Å² and 168 atoms; the film is strained by +4.4% and −2.2% in the plane and −0.4% along its normal", "values": {"electron_barrier_eV": 0.97, "hole_barrier_eV": 1.62, "work_of_separation_J_per_m2": 1.99, "shortest_distance_across_A": 2.01, "interface_dipole_eV": -0.69}, "standard_errors": {}, "definitions": {"electron_barrier_eV": "The substrate's conduction edge less the Fermi level.", "hole_barrier_eV": "The Fermi level less the substrate's valence edge.", "work_of_separation_J_per_m2": "The energy to part the interface into two relaxed slabs, with the film still strained.", "shortest_distance_across_A": "The shortest distance between an atom of the substrate and one of the film.", "interface_dipole_eV": "How far joining raises the film's levels against the substrate's, from where a common vacuum level puts them."}, "search": ["the learned potential PET-MAD, with D3's dispersion, relaxed 32 placings, and has a work of separation of 2.21 J/m² for this one", "BaB₂Se₆ ends, before relaxing and in one cell of its face, in Se, Se₂ at 0.5 Å, BaB₂ at 1.4 Å, Se₂ at 2.4 Å", "TaB ends, before relaxing and in one cell of its face, in TaB, TaB at 1.6 Å"], "other_endings": [], "bonding": "shortest distance across 2.01 Å (B–Se, the film's atom first); contacts within 1.17 times their covalent radii and 0.7 Å of both atoms' shortest: B–Se 3.5 per nm² at 2.01–2.10 Å, Ta–Se 12.7 per nm² at 2.56–2.84 Å", "structure": {"cell_A": [[6.829, 0.0, 0.0], [-1.846, 12.717, 0.0], [0.0, 0.0, 44.8]], "symbols": "Se Se Se Ba B B Se Se Se Se Se Se Ba B B Se Se Se Se Se Se Ba B B Se Se Se Se Se Se Ba B B Se Se Se Se Se Se Ba B B Se Se Se Se Se Se Ba B B Se Se Se Se Se Se Ba B B Se Se Se Se Se Se Ba B B Se Se Se Ta B Ta B Ta B Ta B Ta B Ta B Ta B Ta B Ta B Ta B Ta B Ta B Ta B Ta B Ta B Ta B Ta B Ta B Ta B Ta B Ta B Ta B Ta B Ta B Ta B Ta B Ta B Ta B Ta B Ta B Ta B Ta B Ta B Ta B Ta B Ta B Ta B Ta B Ta B Ta B Ta B Ta B Ta B Ta B Ta B Ta B Ta B Ta B", "substrate_atoms": 72, "positions_from_the_learned_potential_A": [[4.14, 3.94, 6.55], [3.72, 0.76, 6.92], [0.42, 3.17, 6.91], [6.81, 0.02, 8.29], [5.67, 3.95, 7.92], [3.57, 2.52, 7.92], [5.94, 5.74, 8.84], [1.8, 2.91, 8.84], [4.98, 2.71, 9.45], [2.93, 5.71, 11.68], [1.15, 2.51, 12.14], [-0.26, 6.2, 12.14], [4.66, 3.18, 13.12], [1.43, 5.64, 13.12], [1.06, 0.72, 13.12], [1.34, 3.85, 14.09], [2.75, 0.15, 14.09], [6.39, 0.64, 14.56], [4.22, 3.82, 16.83], [3.51, 0.67, 17.29], [0.58, 3.33, 17.29], [0.0, 0.0, 18.27], [5.72, 3.9, 18.27], [3.6, 2.46, 18.27], [5.81, 5.69, 19.24], [1.91, 3.02, 19.24], [5.1, 2.54, 19.7], [2.42, 3.81, 23.86], [0.32, 0.34, 22.25], [5.7, 4.55, 22.69], [3.69, 1.07, 22.5], [0.27, 4.55, 24.25], [-1.18, 11.84, 23.67], [-0.16, 3.13, 25.67], [-0.02, 12.44, 25.19], [5.03, 0.31, 25.6], [-0.2, 10.3, 6.55], [-0.62, 7.12, 6.92], [2.92, 9.53, 6.91], [2.47, 6.38, 8.29], [1.33, 10.31, 7.92], [-0.77, 8.87, 7.92], [1.6, 12.1, 8.84], [4.29, 9.27, 8.84], [0.64, 9.07, 9.45], [-1.41, 12.07, 11.68], [3.64, 8.86, 12.14], [2.23, 12.56, 12.14], [0.32, 9.54, 13.12], [3.92, 11.99, 13.12], [3.55, 7.08, 13.12], [3.84, 10.21, 14.09], [5.24, 6.51, 14.09], [2.05, 7.0, 14.56], [-0.12, 10.18, 16.83], [-0.83, 7.03, 17.29], [3.08, 9.69, 17.29], [2.49, 6.36, 18.27], [1.38, 10.26, 18.27], [-0.74, 8.82, 18.27], [1.47, 12.04, 19.24], [4.4, 9.38, 19.24], [0.76, 8.89, 19.7], [4.9, 10.04, 24.05], [3.15, 6.66, 21.99], [1.91, 10.64, 22.25], [-0.03, 7.72, 22.62], [2.96, 10.19, 23.73], [3.68, 5.14, 22.98], [1.93, 9.37, 25.24], [4.24, 6.81, 25.59], [0.88, 6.14, 25.33], [4.44, 4.64, 38.25], [2.56, 2.67, 38.2], [1.83, 4.35, 36.77], [3.57, 6.17, 36.7], [4.39, 4.59, 35.16], [2.62, 2.74, 35.14], [1.83, 4.35, 33.59], [3.6, 6.2, 33.59], [4.4, 4.59, 32.01], [2.63, 2.74, 32.03], [1.84, 4.35, 30.44], [3.59, 6.2, 30.45], [4.4, 4.59, 28.85], [2.68, 2.78, 28.95], [1.79, 4.31, 27.21], [3.57, 6.18, 27.41], [1.85, 6.76, 38.25], [-0.03, 4.79, 38.2], [-0.75, 6.46, 36.77], [0.99, 8.29, 36.7], [1.8, 6.71, 35.16], [0.04, 4.86, 35.14], [-0.76, 6.47, 33.59], [1.01, 8.32, 33.59], [1.81, 6.71, 32.02], [0.04, 4.85, 32.02], [-0.76, 6.45, 30.44], [1.0, 8.32, 30.48], [1.79, 6.72, 28.87], [0.1, 4.87, 28.85], [-0.76, 6.47, 27.33], [0.98, 8.34, 27.56], [0.19, 2.52, 38.25], [5.14, 0.55, 38.2], [4.42, 2.23, 36.77], [6.16, 4.05, 36.7], [0.14, 2.47, 35.16], [5.2, 0.62, 35.14], [4.41, 2.23, 33.59], [6.18, 4.08, 33.59], [0.15, 2.48, 32.02], [5.2, 0.62, 32.02], [4.43, 2.22, 30.45], [6.19, 4.08, 30.44], [0.19, 2.44, 28.87], [5.23, 0.63, 28.86], [4.4, 2.21, 27.32], [6.14, 4.09, 27.44], [3.51, 11.0, 38.25], [1.64, 9.03, 38.2], [0.91, 10.7, 36.77], [2.65, 12.53, 36.7], [3.46, 10.95, 35.16], [1.7, 9.1, 35.14], [0.9, 10.71, 33.59], [2.67, 12.55, 33.59], [3.46, 10.96, 32.02], [1.69, 9.1, 32.03], [0.9, 10.71, 30.45], [2.67, 12.56, 30.45], [3.45, 10.94, 28.88], [1.7, 9.14, 28.93], [0.77, 10.67, 27.22], [2.6, 12.5, 27.43], [2.78, 0.4, 38.25], [-0.95, 11.15, 38.2], [0.17, 0.11, 36.77], [1.91, 1.94, 36.7], [2.73, 0.35, 35.16], [-0.89, 11.22, 35.14], [0.17, 0.11, 33.59], [1.93, 1.96, 33.59], [2.73, 0.36, 32.02], [-0.89, 11.21, 32.03], [0.16, 0.11, 30.45], [1.95, 1.97, 30.48], [2.71, 0.36, 28.87], [-0.87, 11.24, 28.93], [0.19, 0.02, 27.28], [2.07, 2.04, 27.5], [-0.73, 8.88, 38.25], [4.22, 6.91, 38.2], [3.5, 8.58, 36.77], [5.24, 10.41, 36.7], [-0.78, 8.83, 35.16], [4.28, 6.98, 35.14], [3.49, 8.59, 33.59], [5.26, 10.44, 33.59], [-0.78, 8.83, 32.02], [4.28, 6.98, 32.02], [3.48, 8.58, 30.46], [5.25, 10.44, 30.48], [-0.82, 8.84, 28.87], [4.28, 7.0, 28.88], [3.38, 8.59, 27.31], [5.24, 10.48, 27.5]], "relaxed_positions_A": [[4.14, 3.94, 6.55], [3.72, 0.76, 6.92], [0.42, 3.17, 6.91], [6.81, 0.02, 8.29], [5.67, 3.95, 7.92], [3.57, 2.52, 7.92], [5.94, 5.74, 8.84], [1.8, 2.91, 8.84], [4.98, 2.71, 9.45], [2.93, 5.71, 11.68], [1.15, 2.51, 12.14], [-0.26, 6.2, 12.14], [4.66, 3.18, 13.12], [1.43, 5.64, 13.12], [1.06, 0.72, 13.12], [1.34, 3.85, 14.09], [2.75, 0.15, 14.09], [6.39, 0.64, 14.56], [4.22, 3.82, 16.83], [3.51, 0.67, 17.29], [0.58, 3.33, 17.29], [0.0, 0.0, 18.27], [5.72, 3.9, 18.27], [3.6, 2.46, 18.27], [5.81, 5.69, 19.24], [1.91, 3.02, 19.24], [5.1, 2.54, 19.7], [2.32, 3.87, 23.52], [0.36, 0.4, 22.25], [5.67, 4.58, 22.64], [3.78, 1.14, 22.59], [0.25, 4.58, 24.18], [-1.16, 11.88, 23.67], [-0.06, 3.15, 25.61], [-0.0, 12.47, 25.2], [5.06, 0.33, 25.6], [-0.2, 10.3, 6.55], [-0.62, 7.12, 6.92], [2.92, 9.53, 6.91], [2.47, 6.38, 8.29], [1.33, 10.31, 7.92], [-0.77, 8.87, 7.92], [1.6, 12.1, 8.84], [4.29, 9.27, 8.84], [0.64, 9.07, 9.45], [-1.41, 12.07, 11.68], [3.64, 8.86, 12.14], [2.23, 12.56, 12.14], [0.32, 9.54, 13.12], [3.92, 11.99, 13.12], [3.55, 7.08, 13.12], [3.84, 10.21, 14.09], [5.24, 6.51, 14.09], [2.05, 7.0, 14.56], [-0.12, 10.18, 16.83], [-0.83, 7.03, 17.29], [3.08, 9.69, 17.29], [2.49, 6.36, 18.27], [1.38, 10.26, 18.27], [-0.74, 8.82, 18.27], [1.47, 12.04, 19.24], [4.4, 9.38, 19.24], [0.76, 8.89, 19.7], [4.92, 10.07, 24.02], [3.23, 6.85, 21.96], [1.9, 10.69, 22.24], [0.02, 7.77, 22.69], [2.98, 10.22, 23.71], [3.64, 5.21, 22.85], [1.96, 9.39, 25.22], [4.24, 6.78, 25.57], [0.91, 6.12, 25.33], [4.43, 4.63, 38.25], [2.56, 2.66, 38.2], [1.83, 4.33, 36.78], [3.57, 6.16, 36.7], [4.39, 4.58, 35.16], [2.62, 2.73, 35.15], [1.83, 4.34, 33.59], [3.59, 6.19, 33.59], [4.4, 4.58, 32.02], [2.62, 2.73, 32.03], [1.83, 4.34, 30.45], [3.6, 6.18, 30.45], [4.41, 4.57, 28.86], [2.66, 2.76, 28.94], [1.79, 4.29, 27.25], [3.57, 6.16, 27.42], [1.85, 6.75, 38.25], [-0.03, 4.78, 38.2], [-0.75, 6.45, 36.78], [0.99, 8.28, 36.7], [1.8, 6.7, 35.16], [0.03, 4.85, 35.15], [-0.76, 6.46, 33.59], [1.01, 8.31, 33.59], [1.81, 6.7, 32.02], [0.04, 4.84, 32.02], [-0.77, 6.45, 30.45], [1.01, 8.31, 30.49], [1.8, 6.7, 28.89], [0.09, 4.86, 28.85], [-0.74, 6.46, 27.31], [0.97, 8.31, 27.54], [0.19, 2.51, 38.25], [5.14, 0.54, 38.2], [4.42, 2.22, 36.78], [6.16, 4.04, 36.7], [0.14, 2.46, 35.16], [5.2, 0.61, 35.15], [4.41, 2.22, 33.59], [6.18, 4.07, 33.59], [0.15, 2.46, 32.02], [5.2, 0.6, 32.03], [4.41, 2.21, 30.45], [6.2, 4.06, 30.44], [0.18, 2.43, 28.88], [5.23, 0.64, 28.86], [4.38, 2.2, 27.34], [6.15, 4.08, 27.38], [3.51, 10.99, 38.25], [1.63, 9.02, 38.2], [0.91, 10.69, 36.78], [2.65, 12.52, 36.7], [3.46, 10.94, 35.16], [1.7, 9.09, 35.15], [0.9, 10.7, 33.59], [2.67, 12.54, 33.59], [3.47, 10.94, 32.03], [1.69, 9.08, 32.03], [0.89, 10.69, 30.46], [2.66, 12.54, 30.45], [3.46, 10.92, 28.88], [1.7, 9.13, 28.92], [0.78, 10.65, 27.22], [2.6, 12.49, 27.43], [2.77, 0.39, 38.25], [-0.95, 11.14, 38.2], [0.17, 0.1, 36.78], [1.91, 1.92, 36.7], [2.72, 0.34, 35.16], [-0.89, 11.2, 35.15], [0.16, 0.1, 33.59], [1.93, 1.95, 33.59], [2.74, 0.34, 32.03], [-0.89, 11.2, 32.03], [0.15, 0.09, 30.45], [1.95, 1.95, 30.48], [2.71, 0.34, 28.88], [-0.89, 11.22, 28.93], [0.2, 0.01, 27.28], [2.03, 2.01, 27.46], [-0.73, 8.87, 38.25], [4.22, 6.9, 38.2], [3.49, 8.57, 36.78], [5.23, 10.4, 36.7], [-0.78, 8.82, 35.16], [4.28, 6.97, 35.15], [3.49, 8.58, 33.59], [5.25, 10.42, 33.59], [-0.78, 8.82, 32.03], [4.28, 6.97, 32.02], [3.47, 8.57, 30.45], [5.25, 10.43, 30.49], [-0.82, 8.82, 28.87], [4.29, 6.99, 28.88], [3.38, 8.57, 27.3], [5.23, 10.45, 27.48]], "largest_force_eV_per_A": 0.035}, "notes_on_the_results": {"warnings": ["The joined cell has rearranged, moving an atom of Se in BaB₂Se₆ by 2.9 Å, and another search could end elsewhere.", "The crystals have begun to react or mix, and the values include that. These atoms have lost at least half of their shortest bonds to their own crystal, and are bonded to the other: 2 Se of BaB₂Se₆ (from B to B) and 1 Se of BaB₂Se₆ (from B to Ta)."]}, "run_times": ["structure search with the learned potential PET-MAD and D3 (168 atoms): 530 s on 16 vCPUs (AMD EPYC).", "r²SCAN+rVV10 potentials and edges of a bulk crystal in our DFT code (18 atoms): 7 s on 16 vCPUs (AMD EPYC).", "HSE06 band edges of a bulk crystal in our DFT code (18 atoms): 23 s on 16 vCPUs (Intel Xeon).", "r²SCAN+rVV10 relaxation of a slab in our DFT code, 3 runs (72 to 168 atoms): 127 to 684 s each on 16 vCPUs (AMD EPYC).", "r²SCAN+rVV10 single point of a slab in our DFT code (168 atoms): 320 s on 60 vCPUs (Intel Xeon).", "r²SCAN+rVV10 single point of a slab in our DFT code, 2 runs (72 to 96 atoms): 132 to 145 s each on 16 vCPUs (AMD EPYC)."]}